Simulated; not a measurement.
{"film": "amorphous In–Ga–Zn oxide (In:Ga:Zn = 3:2:1)", "defect": "one added F", "series": "Added F atoms in amorphous In–Ga–Zn oxide (In:Ga:Zn = 3:2:1), from site to site", "method": "Plane-wave PAW DFT in our DFT code, at the one k-point (¼, ¼, ¼) and at the film's own fixed lattice. r²SCAN found the structures, with the middle of a smooth cutoff at 330 eV in the searches and then at 540 eV. HSE06, DD-PBE0 and HISS are single points at those structures, at 510 eV. DD-PBE0 has 1/ε∞ = 0.267 of exact exchange, by the film's calculated ε∞, and HISS is a double range-separated hybrid. An even number of electrons was relaxed without spin, and then tested for a lower magnetic state in r²SCAN, but not in the hybrids. \"HSE06, relaxed\" is no single point, but has each structure converged again in HSE06. At each charge DFT relaxed starting structures about the site. Where a first round of those gave a form of the wanted sort, with an even number of electrons, a learned potential proposed more. The lowest form of that sort was taken, which needn't be the lowest in the cell. Where hops were searched, it then settled, step by step, into any lower minimum that it reaches with its charge kept, either over less than 0.2 eV or, if that minimum is no hop away, by a way no higher than its lowest hop. The film wasn't annealed about it. Only the ion F⁻ was searched, between the film's atoms or in the place of an O that it pushes out. The first starts lay within about 3.5 Å of the chosen O, and were followed wherever they relaxed to. A hop moves the defect by over 1.5 Å, or changes which anions are bonded to each other. It keeps its charge all the way, and in r²SCAN has a barrier back of at least 0.15 eV. Ways on which the charge leaves for a band weren't aimed at, and don't count. A move of under 2.5 Å counts only if the ion both loses a metal and gains one. Changing places with an O was hardly searched. A hop may only cross the void that it's in, and leaving that can take several times as much, so the lowest doesn't show how mobile it is. A hop's barrier is r²SCAN's highest saddle over the start, with no zero-point energy or correction for images. Where it has several, those within 0.1 eV of that one were tested too, and some lower ones, as where its prefactor is large. Its rate adds the waiting time over any of them that lengthens the wait by a quarter or more in some method. An untested one may still be the slowest. A rate is along that one way, and counts no time in any minimum but the start. A hop's end may fall further. A single hop may be undone, so these aren't the activation energies of diffusion. Climbing-image nudged elastic bands (NEBs) ran towards the likeliest neighbouring minima. A saddle was sought at each hump, and any that converged was relaxed down both sides, until saddles, or NEBs with no hump, joined the two ends, or a few rounds had run. The lowest hops found are given, with each sort of end in turn. Rates are from harmonic transition-state theory with quantum modes and no thermal expansion, times Skodje and Truhlar's tunnelling factor for a parabolic barrier. A prefactor is one saddle's rate divided by exp(−barrier/kT), so it includes the zero-point energy, which the barrier leaves out. Every method's rate has r²SCAN's prefactor, in which any other mode within 15 cm⁻¹ of zero counts as 15. The modes are the whole cell's, at the lower cutoff. Structures and charges are r²SCAN's. A way that was still unjoined after a few rounds of NEBs was dropped, unless those put it under every joined hop, in which case more were run. In, Ga and Zn count as bonded to O, F or N within 2.65, 2.35 and 2.5 Å, and to Cl within 0.35 more. Two anions are bonded within 2.1 Å, or 2.3 with Cl. A metal's count of O leaves out an added O₂. Its bond to O is broken or made if it passes that length by 0.15 Å on both sides.", "film's_making": "The film is modelled by 8 cubic, periodic and stoichiometric cells of 174 atoms, with no surface and no hydrogen of their own. A learned potential cooled each from a melt, at 10 K/ps from 1,900 to 700 K, at no pressure. r²SCAN relaxed the cells to zero pressure, though a cube keeps a shear stress of about 1 GPa, and aged them: it put a vacancy (neutral, and +2) or a proton at each O, or a hydride beside each metal atom, relaxed, undid that and relaxed again, and kept any form that was over 0.04 eV lower with no O–O or metal–metal bond. A wider search can still find lower ones. A sputtered or ALD film isn't made so, and its structure may differ.", "known_errors": "At 14 sites of seven such defects in two compositions, r²SCAN's search was repeated with about twice the starts and paths. Two, of F and Cl in an O's place, found lower starts and hadn't ended. Of the others' 14 lowest barriers, eight stayed within 0.05 eV, and six fell, by 3 to 23%, so a lower hop is often missed. Converged again in cells four times as large, in r²SCAN at the lower cutoff, 13 barriers moved by 0.06 eV (root mean square; 4% of their mean), and one of them by about 20%. Another, which moves 26 atoms, didn't converge there. At the same structures, 94 r²SCAN barriers, none of them O₂'s, differed in VASP by 0.05 eV (root mean square; 4% of their mean), and the oxide ion's by 9%. Against the RPA at the same structures, 131 barriers of F, Cl, N₂ and the oxide ion differed by 8% in r²SCAN, 4% in HSE06, 5% in DD-PBE0 and 14% in HISS (root mean squares, over their mean of 1.3 eV). These defects' prefactors weren't tested, and nor was the harmonic approximation.", "lab_check": "We know of no measured barrier or rate that is surely this defect's, so these values are unchecked.", "cell": {"atoms": "In36 Ga24 Zn12 O102", "side_Å": 12.99, "film's_density_g/cm³": 6.15}, "site": "cell 3, site 118, an O that was chosen at random, apart from its cell's others", "charges": [{"charge": "−1", "start": {"it_is": "a fluoride ion", "its_anions": [{"atom": "F", "its_metals_(and_how_many_O_each_has)": "Ga at 2.04 Å (4 O), In at 2.21 Å (5 O)", "Bader_charge_e": -0.8}]}, "search": "21 relaxations at neighbouring places, 24 NEBs and 16 saddles, some of which may be the same", "hops": [{"hop": "F moves to another place", "its_move_Å": 1.67, "its_metals": {"kept": "none", "lost": "InGa", "gained": "In3"}, "saddles_on_the_way": 1, "film's_change": {"furthest_move": "F by 1.67 Å", "move_over_0.5_Å": "1 F and 1 O", "bonds_broken": "2 In–O and 1 Zn–O", "bonds_made": "2 In–O and 1 Zn–O"}, "saddle": {"its_unstable_mode_moves_most": "F", "its_anions": [{"atom": "F", "its_metals_(and_how_many_O_each_has)": "In at 2.31 Å (6 O), In at 2.63 Å (6 O)", "Bader_charge_e": -0.82}], "atoms_within_3.5_Å_of_the_moving_F_xyz": "F 0.00 0.00 0.00; In -1.05 -0.97 -1.81; O 0.61 0.40 -2.39; O -1.87 -1.76 0.26; In 0.13 -2.58 0.49; O 0.10 -1.27 2.31; In 0.31 2.57 0.80; In 2.47 0.20 -1.29; Ga -2.30 1.68 -0.61; O 1.92 2.15 -0.52; O -0.81 2.64 -1.01; O 2.78 -0.85 0.53; In 1.88 -0.15 2.34; O -2.73 1.19 1.10; O -2.77 0.21 -1.61; In -2.34 -0.68 2.12; O 0.89 1.73 2.60; O 0.22 -2.61 -2.08", "imaginary_wavenumber_cm⁻¹": 120}, "end": {"it_is": "a fluoride ion", "its_anions": [{"atom": "F", "its_metals_(and_how_many_O_each_has)": "In at 2.15 Å (5 O), In at 2.28 Å (6 O), In at 2.38 Å (5 O)", "Bader_charge_e": -0.8}]}, "end_over_the_start_eV": {"r²SCAN": 0.45, "HSE06": 0.42, "DD-PBE0": 0.41, "HISS": 0.33, "HSE06, relaxed": 0.41}, "barrier_eV": {"r²SCAN": 0.63, "HSE06": 0.65, "DD-PBE0": 0.64, "HISS": 0.63, "HSE06, relaxed": 0.64}, "barrier's_range_across_methods": {"eV": 0.02, "percent_of_their_mean": 3}, "zero-point_change_eV": 0.01, "rates": {"100 °C": {"prefactor_THz": 2.8, "log10_of_the_rate_per_second": {"r²SCAN": 4.0, "HSE06": 3.7, "DD-PBE0": 3.8, "HISS": 3.9, "HSE06, relaxed": 3.8}, "range_in_decades": 0.3}, "250 °C": {"prefactor_THz": 3.1, "log10_of_the_rate_per_second": {"r²SCAN": 6.4, "HSE06": 6.3, "DD-PBE0": 6.3, "HISS": 6.4, "HSE06, relaxed": 6.3}, "range_in_decades": 0.2}, "400 °C": {"prefactor_THz": 3.2, "log10_of_the_rate_per_second": {"r²SCAN": 7.8, "HSE06": 7.7, "DD-PBE0": 7.7, "HISS": 7.8, "HSE06, relaxed": 7.7}, "range_in_decades": 0.1}}}, {"hop": "F moves to another place", "its_move_Å": 2.04, "its_metals": {"kept": "In", "lost": "Ga", "gained": "In2"}, "saddles_on_the_way": 2, "film's_change": {"furthest_move": "F by 2.04 Å", "move_over_0.5_Å": "1 F, 4 O and 1 Ga", "bonds_broken": "1 In–O", "bonds_made": "2 In–O and 1 Ga–O"}, "saddle": {"its_unstable_mode_moves_most": "F", "its_anions": [{"atom": "F", "its_metals_(and_how_many_O_each_has)": "In at 2.12 Å (5 O), In at 2.46 Å (5 O)", "Bader_charge_e": -0.81}], "atoms_within_3.5_Å_of_the_moving_F_xyz": "F 0.00 0.00 0.00; In 0.03 2.05 0.53; In 1.46 -0.86 1.78; O 0.72 1.07 2.27; O 1.71 -2.02 -0.05; O 0.29 -0.43 -2.64; O -1.13 1.99 -1.44; Ga -2.44 0.83 -1.00; O -0.38 -1.77 2.16; In 2.15 -0.93 -1.78; O -2.91 0.31 0.69; O 1.55 2.39 -0.96; O -1.89 -2.59 -0.27; In -2.46 -1.56 1.68; In 0.52 1.87 -2.74; In -1.44 -1.93 -2.37", "imaginary_wavenumber_cm⁻¹": 74}, "end": {"it_is": "a fluoride ion", "its_anions": [{"atom": "F", "its_metals_(and_how_many_O_each_has)": "In at 2.22 Å (5 O), In at 2.22 Å (4 O), In at 2.31 Å (5 O)", "Bader_charge_e": -0.81}]}, "end_over_the_start_eV": {"r²SCAN": 0.58, "HSE06": 0.61, "DD-PBE0": 0.61, "HISS": 0.64, "HSE06, relaxed": 0.57}, "barrier_eV": {"r²SCAN": 0.74, "HSE06": 0.75, "DD-PBE0": 0.76, "HISS": 0.82, "HSE06, relaxed": 0.73}, "barrier's_range_across_methods": {"eV": 0.09, "percent_of_their_mean": 12}, "zero-point_change_eV": -0.02, "rates": {"100 °C": {"prefactor_THz": 26.0, "log10_of_the_rate_per_second": {"r²SCAN": 3.5, "HSE06": 3.3, "DD-PBE0": 3.1, "HISS": 2.3, "HSE06, relaxed": 3.6}, "range_in_decades": 1.3}, "250 °C": {"prefactor_THz": 26.0, "log10_of_the_rate_per_second": {"r²SCAN": 6.3, "HSE06": 6.2, "DD-PBE0": 6.1, "HISS": 5.5, "HSE06, relaxed": 6.4}, "range_in_decades": 0.9}, "400 °C": {"prefactor_THz": 26.0, "log10_of_the_rate_per_second": {"r²SCAN": 7.9, "HSE06": 7.8, "DD-PBE0": 7.7, "HISS": 7.3, "HSE06, relaxed": 8.0}, "range_in_decades": 0.7}}}], "barriers_of_the_other_hops_that_were_found,_in_r²SCAN_at_the_lower_cutoff_eV": [1.52, 1.9, 2.15, 2.19, 2.53]}], "note_on_the_runs": "A run of rough relaxations has up to four, with the time of all and the steps of the longest.", "run_times": ["rough r²SCAN relaxations of a search, in our DFT code, 6 runs (175 atoms): 189 to 936 s each on 4 vCPUs (AMD EPYC, AMD EPYC 9755, Intel Xeon).", "rough r²SCAN bands, with their saddles and descents, in our DFT code, 24 runs (175 atoms): 274 to 3,120 s each on 4 vCPUs (AMD EPYC, AMD EPYC 9755, Intel Xeon).", "r²SCAN saddle search and single point, in our DFT code, 2 runs (175 atoms): 278 to 349 s each on 8 vCPUs (AMD EPYC 9755, Intel Xeon).", "single points in HSE06, DD-PBE0, HISS, with the search for lower states, in our DFT code, 4 runs (175 atoms): 40 to 48 s each on one H100.", "HSE06 saddle search and single point, in our DFT code, 2 runs (175 atoms): 31 to 33 s each on one H100.", "r²SCAN relaxation and single point, in our DFT code, 2 runs (175 atoms): 215 to 260 s each on 8 vCPUs (AMD EPYC, Intel Xeon).", "HSE06 relaxation and single point, in our DFT code, 2 runs (175 atoms): 23 to 24 s each on one H100.", "the whole cell's rough r²SCAN force constants, by finite differences, in our DFT code, 3 runs (175 atoms): 13,851 to 30,780 s each on 4 vCPUs (AMD EPYC, Intel Xeon).", "the whole cell's rough r²SCAN force constants, by finite differences, in our DFT code (175 atoms): 226 s on one H100.", "single points in r²SCAN, HSE06, DD-PBE0, HISS, with the search for lower states, in our DFT code, 2 runs (175 atoms): 46 to 48 s each on one H100."]}